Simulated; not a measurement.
{"material": "Fm-3m YSe(100) on Fm-3m LuN(100)", "family": "metals on semiconductors and insulators", "design": {"substrate": "LuN", "film": "YSe", "fit": 1}, "method": "One abrupt interface between two stoichiometric slabs in vacuum, at 0 K, with the film strained to the substrate. Indices are on the axes of each space group's standard setting. Each crystal was relaxed beforehand in r²SCAN+rVV10 in VASP. The learned potential PET-MAD ranked its faces and endings, and with D3 chose the arrangement, and but for magnetic metals and some other magnets set the film's thinning and inner displacements and each slab's far face, which DFT holds as they are. r²SCAN+rVV10 in our DFT code (PAW, 480 eV, dipole correction) relaxed up to 6 Å on each side of the interface, and the same atoms of each slab alone, for up to three pairs of endings. The values are those of the pair with the highest work of separation less the cost of its two cuts, which is the potential's less what the bare slabs gain in DFT. Band edges are those of the unstrained bulk crystals in HSE06, plus any spin–orbit shift from r²SCAN in VASP, lined up by the atoms' potentials in each slab's middle, and followed to the interface along any field there.", "check_against_measurements": {"summary": "The barriers were compared with published measurements on 249 pairs, whatever face was measured and with a pair's two barriers related by its measured gap, and were 0.45 eV off for electrons and 0.53 for holes (root mean square), with the largest misses on wide gaps. Their differences between two substrates under one metal beat predicting none, though for electrons only narrowly without the gaps of over 5 eV, but those between two metals on one substrate didn't: they were 0.44 eV off against 0.38, though 70% of those measured at 0.2 eV or more had the right sign. The works were compared with those of 62 pairs, mostly from liquid drops on ceramics or glass and then raised by 28% (the median by which the solid metals' calculated surface energies exceed their liquids' measured surface tensions), and were 0.76 J/m² too high on average, most of all on nitrides, SiC and diamond, and their differences were worse than predicting none (1.04 against 0.54 J/m²). The dipole is unchecked. Where two metals' barriers were calculated to differ by 0.65 eV or more, the measured difference was typically a third of that, so a ranking of metals is the calculation's, and may not hold in real contacts. The 25 electron barriers that were calculated at 0.6 eV or less, with 1.5 eV or more for holes, were 0.5 eV too low on average. About a fifth of the library was added after this comparison: most of its magnets, ordered alloys and semimetals, every crystal of over 24 atoms, and those with Pr, Nd or a noble gas. Eleven electron barriers with those metals, seven of them Cr's, were then 0.77 eV off, or 0.43 without Cr on BN, which was 2.2 eV too low. Three more were stopped unfinished.", "properties": {"electron barrier": {"bar": "missed, with an error in a change of substrate of 0.63 eV, against a bar of 0.40 and 1.31 for predicting no change", "least_change_taken_as_resolved": "0.65 eV"}, "hole barrier": {"bar": "missed, with an error in a change of substrate of 0.80 eV, against a bar of 0.40 and 1.71 for predicting no change", "least_change_taken_as_resolved": "0.8 eV"}}, "failed": {"a barrier's change between two metals on one substrate": "an error of 0.44 eV, against a bar of 0.40 and 0.38 for predicting no change", "work of separation": "an error in a change of 1.04 J/m², against a bar of 0.45 and 0.54 for predicting no change"}}, "known_limit": "Against measurements of liquid metals on crystals with a gap, this method's works of separation did worse than predicting no change. They are those of ideal, clean faces, and can be many times the measured ones, above all on diamond, SiC and nitrides. Where our DFT code holds a lanthanide's 4f shell in the core, it uses pslibrary's PAW files with an added f projector. That projector was set by agreement with VASP, so a repeat in VASP isn't wholly independent.", "warnings": ["The 4f electrons of Lu are held in the core, as for a trivalent atom, by pslibrary's PAW files with an added f projector that was set by agreement with VASP.", "Nothing tests how far the two crystals would react in time, or whether this interface could be grown. Other faces, endings or oxygen contents can give very different values."], "caution": "Some of these results are doubtful; see the notes after them.", "substrate": {"formula": "LuN", "space_group": "Fm-3m", "lattice_lengths_A": [4.716, 4.716, 4.716], "face": "(100)", "cells_in_the_ending": 1, "outer_planes_before_relaxing": "LuN, LuN at 2.4 Å", "on_the_relaxed_bare_face": "each element's outermost atom lies at a depth of 0.0 Å for Lu and 0.0 Å for N", "hse06_gap_eV": 1.06, "r2scan_rvv10_gap_without_spin_orbit_coupling_eV": 0.58, "spin_orbit_coupling_included": true, "bare_ionisation_energy_eV": 3.95, "bare_electron_affinity_eV": 2.89}, "film": {"formula": "YSe", "space_group": "Fm-3m", "lattice_lengths_A": [5.742, 5.742, 5.742], "face": "(100)", "cells_in_the_ending": 1, "outer_planes_before_relaxing": "YSe, YSe at 2.9 Å", "on_the_relaxed_bare_face": "each element's outermost atom lies at a depth of 0.0 Å for Se and 0.4 Å for Y", "note": "The lattice lengths are the unstrained crystal's, and the bare levels the strained film's.", "bare_work_function_eV": 2.58}, "fit": "5 cells of YSe(100) on 8 of LuN(100), with [031] along [001], in 89.0 Å² and 210 atoms; the film is strained by +3.9% and +3.9% in the plane and −1.0% along its normal", "values": {"electron_barrier_eV": -0.13, "hole_barrier_eV": 1.19, "work_of_separation_J_per_m2": 0.9, "shortest_distance_across_A": 2.36, "interface_dipole_eV": -0.18}, "standard_errors": {"electron_barrier_eV": 0.2, "hole_barrier_eV": 0.2, "interface_dipole_eV": 0.2}, "definitions": {"electron_barrier_eV": "The substrate's conduction edge less the Fermi level.", "hole_barrier_eV": "The Fermi level less the substrate's valence edge.", "work_of_separation_J_per_m2": "The energy to part the interface into two relaxed slabs, with the film still strained.", "shortest_distance_across_A": "The shortest distance between an atom of the substrate and one of the film.", "interface_dipole_eV": "How far joining raises the film's levels against the substrate's, from where a common vacuum level puts them.", "standard_errors": "Rough allowances for tied endings, a field in a slab, charge in r²SCAN's bands or a semimetal's gap on the k-mesh. They aren't statistical, and leave out the method's own error."}, "search": ["the learned potential PET-MAD, with D3's dispersion, relaxed 32 placings, and has a work of separation of 0.98 J/m² for this one", "LuN ends, before relaxing and in one cell of its face, in LuN, LuN at 2.4 Å", "YSe ends, before relaxing and in one cell of its face, in YSe, YSe at 2.9 Å"], "other_endings": [], "bonding": "shortest distance across 2.36 Å (Y–N, the film's atom first); contacts within 1.17 times their covalent radii and 0.7 Å of both atoms' shortest: Y–N 5.6 per nm² at 2.36–2.60 Å, Se–Lu 4.5 per nm² at 2.83 Å", "structure": {"cell_A": [[6.669, 6.669, 0.0], [-6.669, 6.669, 0.0], [0.0, 0.0, 50.4]], "symbols": "Lu N Lu N Lu N Lu N Lu N Lu N Lu N Lu N Lu N Lu N Lu N Lu N Lu N Lu N Lu N Lu N Lu N Lu N Lu N Lu N Lu N Lu N Lu N Lu N Lu N Lu N Lu N Lu N Lu N Lu N Lu N Lu N Lu N Lu N Lu N Lu N Lu N Lu N Lu N Lu N Lu N Lu N Lu N Lu N Lu N Lu N Lu N Lu N Lu N Lu N Lu N Lu N Lu N Lu N Lu N Lu N Lu N Lu N Lu N Lu N Lu N Lu N Lu N Lu N Lu N Lu N Lu N Lu N Lu N Lu N Lu N Lu N Lu N Lu N Lu N Lu N Lu N Lu N Lu N Lu N Y Se Y Se Y Se Y Se Y Se Y Se Y Se Y Se Y Se Y Se Y Se Y Se Y Se Y Se Y Se Y Se Y Se Y Se Y Se Y Se Y Se Y Se Y Se Y Se Y Se", "substrate_atoms": 160, "positions_from_the_learned_potential_A": [[-1.67, 5.0, 7.49], [0.0, 6.67, 7.49], [-3.33, 3.33, 9.79], [-1.67, 5.0, 9.77], [-1.67, 5.0, 12.13], [-0.0, 3.33, 12.13], [-3.33, 3.33, 14.49], [-1.67, 5.0, 14.49], [-1.67, 5.0, 16.85], [-3.33, 3.33, 16.85], [-3.33, 3.33, 19.2], [-1.67, 5.0, 19.2], [-1.67, 5.0, 21.56], [-3.33, 3.33, 21.56], [-3.33, 3.33, 23.92], [-1.67, 5.0, 23.92], [-1.67, 5.0, 26.32], [-3.33, 3.36, 26.34], [3.25, 9.96, 28.69], [-1.67, 5.0, 28.92], [-1.67, 8.34, 7.49], [0.0, 10.0, 7.49], [-3.33, 6.67, 9.79], [-1.67, 8.34, 9.77], [-1.67, 8.34, 12.13], [-0.0, 6.67, 12.13], [-3.33, 6.67, 14.49], [-1.67, 8.34, 14.49], [-1.67, 8.34, 16.85], [-3.33, 6.67, 16.85], [-3.33, 6.67, 19.2], [-1.67, 8.34, 19.2], [-1.67, 8.34, 21.56], [-3.33, 6.67, 21.56], [-3.33, 6.67, 23.92], [-1.67, 8.34, 23.92], [-1.65, 8.3, 26.24], [-3.31, 6.66, 26.34], [-3.37, 6.75, 28.69], [-1.6, 8.43, 28.8], [-5.0, 8.34, 7.49], [-3.33, 10.0, 7.49], [-6.67, 6.67, 9.79], [1.67, 1.67, 9.77], [1.67, 1.67, 12.13], [-3.33, 6.67, 12.13], [0.0, 0.0, 14.49], [1.67, 1.67, 14.49], [1.67, 1.67, 16.85], [0.0, 0.0, 16.85], [0.0, 0.0, 19.2], [1.67, 1.67, 19.2], [1.67, 1.67, 21.56], [0.0, 0.0, 21.56], [0.0, 0.0, 23.92], [1.67, 1.67, 23.92], [-5.0, 8.33, 26.25], [-0.0, 0.02, 26.26], [6.61, 6.67, 28.48], [1.67, 1.67, 28.49], [1.67, 5.0, 7.49], [3.34, 6.67, 7.49], [0.0, 3.33, 9.79], [1.67, 5.0, 9.77], [1.67, 5.0, 12.13], [3.33, 3.33, 12.13], [0.0, 3.33, 14.49], [1.67, 5.0, 14.49], [1.67, 5.0, 16.85], [0.0, 3.33, 16.85], [0.0, 3.33, 19.2], [1.67, 5.0, 19.2], [1.67, 5.0, 21.56], [0.0, 3.33, 21.56], [0.0, 3.33, 23.92], [1.67, 5.0, 23.92], [1.64, 4.98, 26.24], [-0.02, 3.34, 26.34], [0.04, 3.25, 28.69], [1.76, 4.93, 28.8], [1.67, 8.34, 7.49], [-3.33, 3.34, 7.49], [0.0, 6.67, 9.79], [1.67, 8.34, 9.77], [1.67, 8.34, 12.13], [3.33, 6.67, 12.13], [0.0, 6.67, 14.49], [1.67, 8.34, 14.49], [1.67, 8.34, 16.85], [0.0, 6.67, 16.85], [0.0, 6.67, 19.2], [1.67, 8.34, 19.2], [1.67, 8.34, 21.56], [0.0, 6.67, 21.56], [0.0, 6.67, 23.92], [1.67, 8.34, 23.92], [1.67, 8.33, 26.25], [-0.01, 6.65, 26.34], [0.08, 6.7, 28.69], [1.66, 8.34, 28.49], [-5.0, 5.0, 7.49], [-3.33, 6.67, 7.49], [0.0, 10.0, 9.79], [-5.0, 5.0, 9.77], [-5.0, 5.0, 12.13], [3.33, 10.0, 12.13], [-0.0, 10.0, 14.49], [-5.0, 5.0, 14.49], [1.67, 11.67, 16.85], [-0.0, 10.0, 16.85], [-0.0, 10.0, 19.2], [1.67, 11.67, 19.2], [-5.0, 5.0, 21.56], [-0.0, 10.0, 21.56], [-0.0, 10.0, 23.92], [1.67, 11.67, 23.92], [-4.97, 5.01, 26.24], [0.02, 10.01, 26.26], [0.0, 10.06, 28.47], [1.58, 11.74, 28.8], [-1.67, 11.67, 7.49], [-6.67, 6.67, 7.49], [-3.33, 10.0, 9.79], [5.0, 5.0, 9.77], [5.0, 5.0, 12.13], [-0.0, 10.0, 12.13], [3.33, 3.33, 14.49], [5.0, 5.0, 14.49], [5.0, 5.0, 16.85], [3.33, 3.33, 16.85], [3.33, 3.33, 19.2], [5.0, 5.0, 19.2], [5.0, 5.0, 21.56], [3.33, 3.33, 21.56], [3.33, 3.33, 23.92], [-1.67, 11.67, 23.92], [-1.67, 11.67, 26.18], [-3.33, 9.99, 26.26], [-3.28, 10.0, 28.48], [5.0, 5.0, 28.35], [-1.67, 1.67, 7.49], [0.0, 3.34, 7.49], [3.34, 6.67, 9.79], [-1.67, 1.67, 9.77], [-1.67, 1.67, 12.13], [6.67, 6.67, 12.13], [3.33, 6.67, 14.49], [-1.67, 1.67, 14.49], [5.0, 8.34, 16.85], [3.33, 6.67, 16.85], [3.33, 6.67, 19.2], [5.0, 8.34, 19.2], [-1.67, 1.67, 21.56], [3.33, 6.67, 21.56], [3.33, 6.67, 23.92], [5.0, 8.34, 23.92], [-1.68, 1.7, 26.24], [3.32, 6.67, 26.26], [3.33, 6.61, 28.48], [4.93, 8.25, 28.81], [-1.66, 5.02, 42.56], [-0.32, 2.35, 42.91], [-0.32, 2.35, 39.97], [-1.66, 5.02, 39.86], [-1.66, 5.02, 37.08], [-0.32, 2.35, 37.08], [-0.26, 2.38, 34.3], [-1.67, 5.01, 34.25], [-1.67, 5.01, 31.3], [0.14, 2.74, 31.51], [2.34, 3.68, 42.56], [-2.99, 7.68, 42.91], [-2.99, 7.69, 39.97], [2.35, 3.68, 39.86], [2.34, 3.68, 37.08], [-2.99, 7.69, 37.08], [-3.07, 7.65, 34.29], [2.35, 3.76, 34.18], [2.17, 4.6, 31.28], [-3.47, 7.28, 31.51], [3.68, 7.68, 42.56], [5.01, 5.01, 42.91], [5.01, 5.02, 39.97], [3.68, 7.69, 39.86], [3.68, 7.69, 37.08], [5.01, 5.02, 37.08], [5.01, 5.01, 34.22], [3.76, 7.67, 34.18], [4.6, 7.84, 31.29], [-1.66, 11.67, 31.34], [-5.66, 6.35, 42.56], [2.35, 10.35, 42.91], [2.35, 10.35, 39.97], [-5.66, 6.35, 39.86], [-5.66, 6.35, 37.08], [2.34, 10.35, 37.08], [2.36, 10.28, 34.3], [-5.67, 6.27, 34.18], [1.18, 12.07, 31.28], [2.74, 9.87, 31.52], [-0.33, 9.02, 42.56], [1.01, 6.35, 42.91], [1.01, 6.35, 39.97], [-0.32, 9.02, 39.86], [-0.32, 9.02, 37.08], [1.01, 6.35, 37.08], [0.98, 6.41, 34.29], [-0.41, 9.02, 34.18], [-1.26, 8.84, 31.28], [0.6, 6.81, 31.51]], "relaxed_positions_A": [[-1.67, 5.0, 7.49], [0.0, 6.67, 7.49], [-3.33, 3.33, 9.79], [-1.67, 5.0, 9.77], [-1.67, 5.0, 12.13], [0.0, 3.33, 12.13], [-3.33, 3.33, 14.49], [-1.67, 5.0, 14.49], [-1.67, 5.0, 16.85], [-3.33, 3.33, 16.85], [-3.33, 3.33, 19.2], [-1.67, 5.0, 19.2], [-1.67, 5.0, 21.56], [-3.33, 3.33, 21.56], [-3.33, 3.33, 23.92], [-1.67, 5.0, 23.92], [-1.67, 5.0, 26.34], [-3.32, 3.36, 26.33], [3.26, 9.95, 28.68], [-1.67, 5.0, 28.89], [-1.67, 8.34, 7.49], [0.0, 10.0, 7.49], [-3.33, 6.67, 9.79], [-1.67, 8.34, 9.77], [-1.67, 8.34, 12.13], [0.0, 6.67, 12.13], [-3.33, 6.67, 14.49], [-1.67, 8.34, 14.49], [-1.67, 8.34, 16.85], [-3.33, 6.67, 16.85], [-3.33, 6.67, 19.2], [-1.67, 8.34, 19.2], [-1.67, 8.34, 21.56], [-3.33, 6.67, 21.56], [-3.33, 6.67, 23.92], [-1.67, 8.34, 23.92], [-1.65, 8.31, 26.27], [-3.31, 6.66, 26.33], [-3.39, 6.75, 28.68], [-1.6, 8.42, 28.74], [-5.0, 8.34, 7.49], [-3.33, 10.0, 7.49], [-6.67, 6.67, 9.79], [1.67, 1.67, 9.77], [1.67, 1.67, 12.13], [-3.33, 6.67, 12.13], [0.0, 0.0, 14.49], [1.67, 1.67, 14.49], [1.67, 1.67, 16.85], [0.0, 0.0, 16.85], [0.0, 0.0, 19.2], [1.67, 1.67, 19.2], [1.67, 1.67, 21.56], [0.0, 0.0, 21.56], [0.0, 0.0, 23.92], [1.67, 1.67, 23.92], [-5.0, 8.34, 26.26], [-0.0, 0.02, 26.25], [6.62, 6.67, 28.49], [1.67, 1.67, 28.45], [1.67, 5.0, 7.49], [3.34, 6.67, 7.49], [0.0, 3.33, 9.79], [1.67, 5.0, 9.77], [1.67, 5.0, 12.13], [3.33, 3.33, 12.13], [0.0, 3.33, 14.49], [1.67, 5.0, 14.49], [1.67, 5.0, 16.85], [0.0, 3.33, 16.85], [0.0, 3.33, 19.2], [1.67, 5.0, 19.2], [1.67, 5.0, 21.56], [0.0, 3.33, 21.56], [0.0, 3.33, 23.92], [1.67, 5.0, 23.92], [1.64, 4.99, 26.26], [-0.02, 3.35, 26.33], [0.06, 3.26, 28.68], [1.75, 4.93, 28.74], [1.67, 8.34, 7.49], [-3.33, 3.34, 7.49], [0.0, 6.67, 9.79], [1.67, 8.34, 9.77], [1.67, 8.34, 12.13], [3.33, 6.67, 12.13], [0.0, 6.67, 14.49], [1.67, 8.34, 14.49], [1.67, 8.34, 16.85], [0.0, 6.67, 16.85], [0.0, 6.67, 19.2], [1.67, 8.34, 19.2], [1.67, 8.34, 21.56], [0.0, 6.67, 21.56], [0.0, 6.67, 23.92], [1.67, 8.34, 23.92], [1.67, 8.34, 26.26], [-0.01, 6.64, 26.33], [0.08, 6.73, 28.68], [1.67, 8.34, 28.45], [-5.0, 5.0, 7.49], [-3.33, 6.67, 7.49], [0.0, 10.0, 9.79], [-5.0, 5.0, 9.77], [-5.0, 5.0, 12.13], [3.33, 10.0, 12.13], [0.0, 10.0, 14.49], [-5.0, 5.0, 14.49], [1.67, 11.67, 16.85], [0.0, 10.0, 16.85], [0.0, 10.0, 19.2], [1.67, 11.67, 19.2], [-5.0, 5.0, 21.56], [0.0, 10.0, 21.56], [0.0, 10.0, 23.92], [1.67, 11.67, 23.92], [-4.97, 5.02, 26.26], [0.02, 10.0, 26.25], [0.0, 10.06, 28.5], [1.59, 11.74, 28.74], [-1.67, 11.67, 7.49], [-6.67, 6.67, 7.49], [-3.33, 10.0, 9.79], [5.0, 5.0, 9.77], [5.0, 5.0, 12.13], [0.0, 10.0, 12.13], [3.33, 3.33, 14.49], [5.0, 5.0, 14.49], [5.0, 5.0, 16.85], [3.33, 3.33, 16.85], [3.33, 3.33, 19.2], [5.0, 5.0, 19.2], [5.0, 5.0, 21.56], [3.33, 3.33, 21.56], [3.33, 3.33, 23.92], [-1.67, 11.67, 23.92], [-1.67, 11.67, 26.2], [-3.33, 9.99, 26.25], [-3.28, 10.0, 28.5], [5.0, 5.0, 28.36], [-1.67, 1.67, 7.49], [0.0, 3.34, 7.49], [3.34, 6.67, 9.79], [-1.67, 1.67, 9.77], [-1.67, 1.67, 12.13], [6.67, 6.67, 12.13], [3.33, 6.67, 14.49], [-1.67, 1.67, 14.49], [5.0, 8.34, 16.85], [3.33, 6.67, 16.85], [3.33, 6.67, 19.2], [5.0, 8.34, 19.2], [-1.67, 1.67, 21.56], [3.33, 6.67, 21.56], [3.33, 6.67, 23.92], [5.0, 8.34, 23.92], [-1.68, 1.69, 26.26], [3.32, 6.67, 26.25], [3.33, 6.62, 28.5], [4.93, 8.26, 28.74], [-1.67, 5.0, 42.58], [-0.33, 2.34, 42.93], [-0.33, 2.34, 39.99], [-1.66, 5.01, 39.88], [-1.66, 5.01, 37.1], [-0.33, 2.34, 37.1], [-0.24, 2.36, 34.25], [-1.66, 5.01, 34.26], [-1.67, 5.0, 31.25], [0.18, 2.75, 31.46], [2.34, 3.67, 42.58], [-3.0, 7.67, 42.93], [-3.0, 7.67, 39.99], [2.34, 3.67, 39.88], [2.34, 3.67, 37.1], [-3.0, 7.67, 37.1], [-3.09, 7.65, 34.25], [2.35, 3.78, 34.21], [2.17, 4.66, 31.29], [-3.51, 7.25, 31.46], [3.67, 7.67, 42.58], [5.01, 5.0, 42.93], [5.01, 5.01, 39.99], [3.67, 7.67, 39.88], [3.67, 7.67, 37.1], [5.01, 5.01, 37.1], [5.0, 5.01, 34.2], [3.78, 7.66, 34.21], [4.66, 7.84, 31.29], [-1.66, 11.67, 31.32], [-5.67, 6.34, 42.58], [2.34, 10.34, 42.93], [2.34, 10.34, 39.99], [-5.66, 6.34, 39.88], [-5.67, 6.34, 37.1], [2.34, 10.34, 37.1], [2.36, 10.25, 34.25], [-5.68, 6.23, 34.21], [1.17, 12.02, 31.29], [2.75, 9.83, 31.46], [-0.33, 9.0, 42.58], [1.0, 6.34, 42.93], [1.0, 6.34, 39.99], [-0.33, 9.01, 39.88], [-0.33, 9.01, 37.1], [1.0, 6.34, 37.1], [0.98, 6.43, 34.25], [-0.44, 9.02, 34.21], [-1.32, 8.84, 31.29], [0.58, 6.85, 31.46]], "largest_force_eV_per_A": 0.027}, "notes_on_the_results": {"warnings": ["The Fermi level has reached r²SCAN's own conduction band, whose carriers hold it back, so the barriers are less sure. The edges are read just behind the relaxed atoms.", "A negative barrier's size isn't reliable, since the edges were corrected after the charge had settled, and the k-mesh misses the band's extremum. It means that there is little or no barrier, and that the other is about the gap."]}, "run_times": ["structure search with the learned potential PET-MAD and D3 (210 atoms): 438 s on 16 vCPUs (AMD EPYC).", "r²SCAN+rVV10 potentials and edges of a bulk crystal in our DFT code (2 atoms): 7 s on 16 vCPUs (AMD EPYC).", "HSE06 band edges of a bulk crystal in our DFT code (2 atoms): 9 s on 16 vCPUs (AMD EPYC).", "r²SCAN+rVV10 relaxation of a slab in our DFT code, 2 runs (160 to 210 atoms): 445 to 6,672 s each on 16 vCPUs (AMD EPYC, Intel Xeon).", "r²SCAN+rVV10 single point of a slab in our DFT code (210 atoms): 2,829 s on 60 vCPUs (AMD EPYC).", "r²SCAN+rVV10 single point of a slab in our DFT code (160 atoms): 1,519 s on 16 vCPUs (Intel Xeon).", "r²SCAN+rVV10 relaxation of a slab in our DFT code (50 atoms): 46 s on 16 vCPUs (AMD EPYC).", "r²SCAN+rVV10 single point of a slab in our DFT code (50 atoms): 44 s on 16 vCPUs (AMD EPYC)."]}